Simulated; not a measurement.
{"formula": "Sr2GaTaO6", "space_group": "C2/m", "property": "effective masses", "method": {"name": "r²SCAN without spin–orbit coupling or phonons, as the bare bands' conductivity masses, averaged over each edge's carriers at 300 K", "program": "The DFT code and BoltzTraP2 26.3.1", "known_error": "In our tests against HSE06 with spin–orbit coupling, r²SCAN's mean masses were 8% off for the electrons of 12 semiconductors and 13% off for the holes of nine, which were mostly too light."}, "notes": ["A carrier's mass is the harmonic mean over directions.", "The distance to the next band is the least at one k-point, among the states within 0.1 eV of the edge.", "Spin–orbit coupling on its heavy atoms can change the masses markedly.", "The remaining notes are on the crystal's structure and ground state.", "In a wide-gap oxide of Ti, V, Nb, Ta, Mo or W, the gap in r²SCAN is typically 0 to 15% below the measured edge of absorption, by our tests."], "structure": {"cell": {"a": 9.651, "b": 5.574, "c": 5.592, "beta": 125.39}, "sites": [["Sr", "4i", 0.2503, 0, 0.7515], ["Ga", "2a", 0, 0, 0], ["Ta", "2d", 0, 0.5, 0.5], ["O", "4i", 0.25, 0, 0.2885], ["O", "8j", 0.0197, 0.25, 0.7695]], "relaxed_in": "r²SCAN", "starting_structure": "a guess, made by putting other elements into a known structure and scaling its cell"}, "values": {"electron_mass_mₑ": 1.6, "electron_masses_by_direction_mₑ": {"along b": 1.2, "along c": 1.4, "normal to the bc plane": 3.4}, "electron_density_of_states_mass_mₑ": 2.4, "effective_density_of_conduction_states_at_300_K_per_cm3": 9.2e+19, "conduction_bottom_at": "Γ", "distance_to_the_next_conduction_band_eV": 0.0, "hole_mass_mₑ": 1.9, "hole_masses_by_direction_mₑ": {"along b": 1.4, "along c": 1.5, "normal to the bc plane": 4.9}, "hole_density_of_states_mass_mₑ": 5.1, "effective_density_of_valence_states_at_300_K_per_cm3": 2.9e+20, "valence_top_at": "Γ", "distance_to_the_next_valence_band_eV": 0.0}, "ground_state": {"method": "r²SCAN", "program": "dft", "energy_above_hull_meV_per_atom": 0, "magnetic_order": "none"}, "notes_on_the_results": {"notes": ["The remaining notes are on the crystal's structure and ground state.", "The crystal's relaxation began in space group P2_1/c with 20 atoms in the primitive cell, and ended within 0.03 Å of the higher symmetry of space group C2/m."]}, "run_times": {"this_property": ["r²SCAN single point with band energies, 2 runs (10 atoms, 4×4×4 k-mesh): 6 s (bands at 1 k-point) and 14 s (bands at 121 k-points) on 4 vCPUs (Intel Xeon).", "r²SCAN single point with band energies, 4 runs (10 atoms, 4×4×4 k-mesh): from 5 s (bands at 264 k-points) to 15 s (bands at 320 k-points) on 16 vCPUs, summing to 38 s.", "BoltzTraP2, band interpolation and Boltzmann transport (10 atoms, 7 bands, 645 irreducible k-points): 16 s on 4 vCPUs (Intel Xeon).", "Together these used 13 vCPU-minutes."]}}